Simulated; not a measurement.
{"reaction": "RhCl3 + AlH3 → RhHCl2 + AlH2Cl", "what": "Exchange of ligands in the gas: Cl on Rh changes places with H on the Al of AlH3.", "about": "One reaction of two uncharged molecules in the gas. The first is a precursor for atomic layer or chemical vapour deposition, a fragment of one or the product of its earlier exchanges, and the other a co-reactant, etchant, by-product or radical that it may meet. Such reactions run where doses overlap, and are only analogues of those on a surface. The reaction was listed by rule, so the same pair may react faster in another way, and its molecules may never have been made. Each is taken as a monomer, though some, such as BH3 and many of Al's, dimerise. Formulas show which atoms are joined, and no multiple bonds.", "method": {"program": "PySCF 2.15.1, in Gaussian basis sets with density fitting. Elements beyond Kr have scalar-relativistic core potentials, and lighter ones no relativity.", "search": "The learned potential OrbMol-v2 searched each molecule's shapes, conformers and spins. It sought the path from random guesses with the bonds half made, and by drawing the free molecules together, and followed each saddle down on both sides. Isomers of one complex are taken to interconvert freely.", "structures": "The lowest few forms of each molecule and the lowest path's saddles were relaxed in ωB97X-D3(BJ), in def2-TZVP with def2-SVP on C and H. So were that path's intermediates, and the reactants' complex and the deepest one where the potential binds them by over 34 kJ/mol, in one whole spin. That functional also gave the harmonic vibrations (by finite differences), the dipoles, the Mayer bond orders and the Hirshfeld charges, whose free atoms are spherical, spin-restricted Hartree–Fock ones.", "energies": "Single points on those structures in def2-TZVPD, with no counterpoise correction. ωB97M-V is the main method, and each molecule has the spin that is lowest in it. Open shells are unrestricted, and so is a singlet saddle, pair's complex or molecule with a partly filled d shell, where ωB97X-D3(BJ) finds that lower. Those states were tested for stability only in that functional, from which the others start. The d⁰ molecules of Cr, Ru and Os were tested too, unless a doubt says otherwise, but are taken as open shells only where all four functionals prefer that by 8 kJ/mol or more, since exact exchange favours it. Other singlet molecules are restricted and untested. r²SCAN has no exact exchange, and usually puts barriers too low. Spin–orbit coupling is left out, but for the levels of free O, OH and halogen atoms, which are from separate first-order PBE0 runs in our DFT code.", "CCSD(T)": "On restricted Hartree–Fock orbitals with a frozen core, in def2-TZVPP, plus MP2's change on going to def2-QZVPP. It isn't extrapolated to a complete basis. Transition metals' outer s and p shells, and the d shells of Ga to Br and In to I, are correlated in these valence bases with no counterpoise correction, which overbinds their saddles and complexes (by up to 26 kJ/mol, or 39%, in a few tests in MP2).", "thermal_terms": "Ideal gases at 1 bar, of rigid rotors with unscaled harmonic vibrations, each in one conformer. The entropy of modes under about 100 cm⁻¹ is damped by Grimme's formula. All the methods share these terms.", "rates": "Transition-state theory from the free reactants over each saddle, with Eckart's tunnelling. That is in series with their meeting, as hard spheres 5 Å across, and with the products' parting, by detailed balance with such a meeting (or for a single product, with its falling apart at kT/h). They're forward rates, in the limit of high pressure, with any complex in a steady state. An error of 10 kJ/mol changes one eightfold at 300 °C. The shared entropies' error can be tenfold too, and isn't in the spread."}, "known_errors": ["Against measurements on small molecules, ωB97M-V missed three of our five marks. Its reaction enthalpies are off by 7 kJ/mol on average (8%) in 27 cases with no transition metal, which passed, and by 20 (24%) in 14 with one, which missed. Its 16 rates of abstraction are off threefold on average, which passed. Its 12 other rates are off twentyfold, and their changes between like cases by 106%, which missed. The worst are its only two of transition metals: Ti(NMe2)4 with NH3 is ten million times too slow, for no known reason, and Fe(CO)4 with H2, which changes spin, 20,000 times too fast. Its 20 activation energies are off by 7 kJ/mol (42%), which missed. In that order CCSD(T), which lacks that Ti case, is off by 6%, 16%, elevenfold, eightfold and 21%. Four more cases have no calculated rate. Nearly all the rates are of silanes and germanes, and none is of Mo, W, Ru, Rh or Ir, nor of an exchange between centres, a silylation, an addition to an oxo or a transfer of O.", "In 47 random cases with a rate, most of them small, a separate search from other random starts gave one over ten times higher in 1 (2%), by 300,000 times, and over ten times lower in 2.", "DFT refines only the potential's lowest saddle for a stage, unless that fails. "], "molecules": {"RhCl3": {"spin": "singlet", "other_spins_over_it_kJ_mol": {"triplet": {"ωB97M-V": 8.6, "PW6B95-D3(BJ)": -3.1, "PBE0-D3(BJ)": -10.5, "r²SCAN-D4": -22.6}, "quintet": {"ωB97M-V": 30.4, "PW6B95-D3(BJ)": 22.2, "PBE0-D3(BJ)": 11.1, "r²SCAN-D4": -10.9}}, "reacting_bonds": ["Rh–Cl 2.16 Å, order 1.09"], "charges_e": ["Rh +0.47"], "dipole_D": 2.44, "symmetry_number": 3}, "AlH3": {"spin": "singlet", "reacting_bonds": ["Al–H 1.59 Å, order 0.95"], "charges_e": ["Al +0.49"], "dipole_D": 0.0, "symmetry_number": 6}, "RhHCl2": {"spin": "triplet", "other_spins_over_it_kJ_mol": {"singlet": {"ωB97M-V": 7.8, "PW6B95-D3(BJ)": 12.0, "PBE0-D3(BJ)": 18.5, "r²SCAN-D4": 26.8}}, "reacting_bonds": ["Rh–H 1.51 Å, order 0.94"], "charges_e": ["Rh +0.44"], "dipole_D": 0.22, "symmetry_number": 1}, "AlH2Cl": {"spin": "singlet", "reacting_bonds": ["Al–Cl 2.10 Å, order 1.18"], "charges_e": ["Al +0.52"], "dipole_D": 1.3, "symmetry_number": 2}}, "reaction_enthalpy_at_298_K_kJ_mol": {"ωB97M-V": -186.2, "PW6B95-D3(BJ)": -179.7, "PBE0-D3(BJ)": -188.4, "r²SCAN-D4": -189.0, "CCSD(T)": -183.3, "range": "9.3 kJ/mol, 5% of their mean size", "signs": "agree"}, "of_which_zero_point_kJ_mol": 3.0, "reaction_entropy_at_298_K_J_mol_K": 30.5, "ωB97M-V_reaction_free_energy_at_1_bar_kJ_mol": {"100 °C": -197.7, "200 °C": -200.9, "300 °C": -204.1, "400 °C": -207.4}, "paths": [{"whole_spin": "singlet", "tries": 64, "path": "The lowest found. A lower one may exist.", "stages": [{"no_barrier": "On the potential the free reactants can fall together into the products' complex with no barrier. ωB97X-D3(BJ) single points at 20 places on that approach, from +1 to -373 kJ/mol over those molecules in their lowest spins, show none over 4 kJ/mol, though one between two of them wouldn't show, and that functional and basis tend to bind more than ωB97M-V does."}], "lowest_complexes_found": [{"what": "the products' complex", "enthalpy_over_the_free_reactants_at_298_K_kJ_mol": {"ωB97M-V": -462.8, "PW6B95-D3(BJ)": -453.6, "PBE0-D3(BJ)": -463.1, "r²SCAN-D4": -460.6, "range": "9.5 kJ/mol, 2% of their mean size", "signs": "agree"}, "entropy_at_298_K_J_mol_K": -139.6, "parting": ["Rh–Cl 3.91 Å, order 0.02", "Al–H 2.27 Å, order 0.09"], "forming": ["Rh–H 1.50 Å, order 0.88", "Al–Cl 2.10 Å, order 1.19"], "other_bonds_between_the_two": ["Rh–Al 2.50 Å, order 0.51", "Rh–H 1.51 Å, order 0.81", "Cl–Al 2.21 Å, order 0.74"], "charge_on_the_first_reactants_atoms_e": -0.23}]}, {"whole_spin": "triplet", "tries": 64, "path": "The lowest found. A lower one may exist.", "stages": [{"no_barrier": "On the potential the free reactants can fall together into the products' complex with no barrier. ωB97X-D3(BJ) single points at 22 places on that approach, from +9 to -334 kJ/mol over those molecules in their lowest spins, show none over 4 kJ/mol, though one between two of them wouldn't show, and that functional and basis tend to bind more than ωB97M-V does."}]}], "rates": {"whole_spin": "singlet", "no_saddle": "The methods enter only by the reaction's free energy, so their agreement says nothing of the rate's error.", "°C": [100, 200, 300, 400], "log10_rate_constant_cm3_per_molecule_and_s": {"hard spheres": [-9.4, -9.3, -9.3, -9.2]}, "ωB97M-V_log10_chance_per_collision": [0.0, 0.0, 0.0, 0.0], "ωB97M-V_limited_at_300_°C_by": "the reactants' meeting, so this is only a ceiling, and the need to line up can make the real rate far lower"}, "doubts": ["Some of these results are doubtful; see the notes after them."], "notes_on_the_results": {"doubts": ["RhCl3 is lower as a triplet in PW6B95-D3(BJ) (3 kJ/mol) and PBE0-D3(BJ) (10 kJ/mol) and r²SCAN-D4 (23 kJ/mol), but every method's values are for the singlet.", "RhCl3 is lower as a quintet in r²SCAN-D4 (11 kJ/mol), but every method's values are for the singlet.", "CCSD(T) is unsure for RhHCl2, whose T1 diagnostic is 0.063.", "The rate is the singlet path's, which the products in their lowest spins can reach only by a change of spin. That crossing wasn't calculated, and can make it far slower, unless they can first form in that spin at little cost.", "At 100 °C and 1 bar a complex's free energy in ωB97M-V is 213 kJ/mol under both the free reactants' and the products'. So once collisions have cooled it the pair can be held there, and the products may come far more slowly than this rate, which counts only free reactants."]}, "run_times": ["search over shapes, conformers and spins, with the learned potential OrbMol-v2, 4 runs (4 atoms): 13 to 26 s each on 4 vCPUs (AMD EPYC, Intel Xeon).", "ωB97X-D3(BJ) relaxations and vibrations, and single points in four functionals, in PySCF, 2 runs (4 atoms): 741 to 2,170 s each on 16 vCPUs (AMD EPYC, Intel Xeon).", "ωB97X-D3(BJ) relaxations and vibrations, and single points in four functionals, in PySCF, 2 runs (4 atoms): 15 to 25 s each on 4 vCPUs (AMD EPYC).", "search for a reaction's path, with the learned potential OrbMol-v2, 2 runs (8 atoms): 136 to 168 s each on 16 vCPUs (AMD EPYC).", "ωB97X-D3(BJ) single points along a path, in PySCF, 2 runs (8 atoms): 396 to 1,850 s each on 8 vCPUs (AMD EPYC).", "ωB97X-D3(BJ) relaxation of a complex, its vibrations, and single points in four functionals, in PySCF (8 atoms): 370 s on 8 vCPUs (AMD EPYC).", "CCSD(T) in a triple-zeta basis, and MP2 in that and a quadruple-zeta one, in PySCF, 2 runs (4 atoms): 411 to 468 s each on 8 vCPUs (AMD EPYC).", "CCSD(T) in a triple-zeta basis, and MP2 in that and a quadruple-zeta one, in PySCF, 2 runs (4 atoms): 7 to 17 s each on 4 vCPUs (AMD EPYC)."]}